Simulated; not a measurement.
{"property": "structure and energy of a dislocation's core", "host": "SiC", "host_structure": "zinc-blende", "dislocation": "perfect screw dislocation", "burgers_vector": "1/2⟨110⟩, 3.08 Å long", "line": "⟨110⟩", "form": "shuffle set, in the middle of a six-membered ring (rings as seen along the line)", "series": "The perfect screw dislocation by host and by form, and the dislocations of 3C-SiC.", "cell": "A periodic cell of 288 atoms, 6.2 Å long along the line, has two straight dislocations of opposite sign. Each lies 15 Å from the nearest other, and the cell was strained to cancel its mean stress, except along the line. They were begun undissociated, and the cell is too small for widely split partials.", "method": "Plane-wave PAW DFT, at 0 K, with no vibrations or spin–orbit coupling. Every run has a cutoff of 330 eV (the middle of its fade, and below the program's default for many elements) and Gaussian smearing of 0.01 eV. r²SCAN relaxed the structures, at its own lattice. The values in HSE06 and a dielectric-dependent r²SCAN hybrid (15.3% exact exchange, which is 1/ε∞ in r²SCAN) are single points on those. Each supercell's energy follows the DFT code's search for lower electronic states, magnetic ones included. Forces are under 0.005 eV/Å on a 1×1×2 k-mesh that is shifted by a quarter step. The final energies and bands are on Γ-centred meshes, of 1×1×6 in r²SCAN, and 1×1×4 in HSE06 and the dielectric-dependent r²SCAN hybrid.", "search": "Classical potentials, fitted to other crystals of this sort or to this one, relaxed 7580 starts from elasticity, some after heating. DFT relaxed 2 of their low or well-known forms. It also relaxed 3 from further searches in this crystal or its relatives, by DFT or with a potential's help. The learned potential PET-MAD then relaxed 320 random leaps from the lowest, and DFT relaxed none of its other forms. Only neutral, stoichiometric cells of this period were tried.", "definition": "Energies are for each Å of one dislocation, as the mean of the two. The excess is over the same atoms in the perfect crystal, and depends on this cell. The core's energy is that less the array's anisotropic elastic energy, such that a lone dipole of width d along x has 2 E_core + 2 K ln(d/b). So it depends on the choice of b as the core's radius. The excess volume is the cell's over the crystal's for the same atoms, at the crystal's length along the line. Forms are compared by the core's energy, with r²SCAN's elastic energies in every method.", "known_errors": "This kind of calculation missed its check against measurements. Only 4 of 11 HSE06 level depths were within a factor of 1.5 (median error 61%), and those of partials in CdTe, ZnSe and GaN, which charge each other in these cells, were 680–850% too deep. r²SCAN matched 9 of 11 imaged forms, no better than guessing, missing AlN's edge and GaN's mixed core. Two spacings in CdTe were 1% and 11% too wide. Energies and bond lengths are unchecked. For the lowest forms of 12 partials and Lomer dislocations, a cell with 1.8 times the atoms changed the core's energy by 0.005 eV/Å (2%) on average, and the array's HSE06 gap by 0.05 eV (5%). Split and metallic cores can change several times as much. In 19 random cases, twice as many leaps from another seed found a lower form twice, by up to 0.015 eV/Å (4%), and once missed the first search's, by 0.07 eV/Å (12%). In 58 tests of r²SCAN, PBEsol and RPBE on small cells, these settings gave forces within 0.5% of those at 600 eV with the default cores.", "doubts": ["Some of these results are doubtful; see the notes after them."], "excess_energy_eV_per_ang": {"r²SCAN": 2.178, "HSE06": 2.167, "dielectric-dependent r²SCAN hybrid": 2.249}, "in_r²SCAN": {"core_energy_eV_per_ang": 1.199, "elastic_energy_eV_per_ang": 0.979, "prefactor_K_eV_per_ang": 0.899, "excess_volume_ang3_per_ang": 1.4, "crystal": {"lattice_ang": {"a": 4.356}, "stiffness_GPa": {"C11": 413, "C12": 134, "C44": 260}}}, "forms": {"energy_over_r²SCAN's_lowest_form_eV_per_ang": {"a bonding from a further search, split or spread over 6 Å": {"r²SCAN": 0.0, "HSE06": 0.0, "dielectric-dependent r²SCAN hybrid": 0.0}}}, "Kohn_Sham_levels": {"about": "In eV above the perfect crystal's valence edge, as the potential at the atoms farthest from the cores places it, and at the mesh's k-points. Each lowest_empty_level includes any fall that r²SCAN finds on a mesh with 3×3 points across the line, which catches valleys away from Γ. They include the shifts from the array's strain. Where has_gap is false, bands overlap or are partly filled. bands has up to four filled and four empty ones that reach into the gap (in a magnetic cell each is one spin's), each as its lowest and highest level, its filling, and at its end nearest mid-gap its shares within 2.3 bonds of each core (where an even spread gives 0.13).", "r²SCAN": {"crystal's_gap": 1.72, "highest_filled_level": 0.31, "lowest_empty_level": 1.66, "has_gap": true}, "HSE06": {"crystal's_gap": 2.23, "highest_filled_level": 0.3, "lowest_empty_level": 2.17, "has_gap": true, "bands": [[-0.22, 0.18, 1.0, 0.22, 0.22], [-0.22, 0.22, 1.0, 0.24, 0.23], [-0.07, 0.22, 1.0, 0.26, 0.27], [-0.07, 0.3, 1.0, 0.16, 0.16], [2.17, 4.07, 0.0, 0.15, 0.16]]}, "dielectric-dependent r²SCAN hybrid": {"crystal's_gap": 2.6, "highest_filled_level": 0.31, "lowest_empty_level": 2.54, "has_gap": true}}, "structure_in_r²SCAN": {"about": "z is along the line, and y normal to {111}. The atoms nearest to a core are given as element, x, y and z in Å from its middle, and Löwdin charge in e (less the cell's mean). Atoms count as bonded within 1.2 times the crystal's bond, and like ones that share no unlike neighbour within 1.22 times their covalent radii's sum and 1.4 bonds (1.5 if both lack a neighbour).", "cell_ang": [[16.32, -15.1, 1.54], [15.86, 15.1, -1.54], [0.0, 0.0, 6.16]], "one of the two cores": {"period_ang": 3.08, "in_6.16_ang_of_line": {"rings_of_3_4_5_or_7_atoms": {}, "atoms_without_their_four_usual_neighbours": {}}, "shortest_and_longest_bonds_ang": {"Si–C": [1.8, 2.13]}, "least_and_greatest_bond_angle_deg": [93, 129], "least_and_greatest_Voronoi_volume_percent_over_the_crystal's": [-2.3, 2.9], "atoms": ["C -0.44 -1.47 0.54 -1.00", "C -0.44 -1.47 3.62 -1.00", "C 1.23 0.95 5.03 -1.01", "C 1.23 0.95 1.95 -1.01", "Si 1.30 -0.89 1.23 1.03", "Si 1.30 -0.89 4.31 1.03", "Si -1.43 -0.78 4.95 1.01", "Si -1.43 -0.78 1.86 1.01", "Si 0.24 1.64 0.62 1.01", "Si 0.24 1.64 3.70 1.01", "C -1.52 1.07 4.31 -1.04", "C -1.52 1.07 1.23 -1.04", "C 2.24 -1.55 2.77 -1.02", "C 2.24 -1.55 5.85 -1.02", "Si -2.44 1.71 5.85 1.03", "Si -2.44 1.71 2.77 1.03", "Si -0.44 -3.36 0.66 1.03", "Si -0.44 -3.36 3.74 1.03", "Si 2.99 1.61 4.92 1.03", "Si 2.99 1.61 1.84 1.03", "C -3.19 -1.45 1.82 -1.03", "C -3.19 -1.45 4.90 -1.03", "C 0.25 3.53 0.67 -1.03", "C 0.25 3.53 3.75 -1.03"]}}, "notes_on_the_results": {"doubts": ["The lowest form here is split into two 30° partials, side by side. "]}, "run_times": ["r²SCAN relaxations of a clean dipole's atoms and cell, in the DFT code, 3 runs (288 atoms): 264 to 319 s each on 8 vCPUs (AMD EPYC).", "r²SCAN band edges of a clean dipole, in the DFT code, 2 runs (288 atoms): 19 to 26 s each on 16 vCPUs (AMD EPYC).", "r²SCAN band edges of a clean dipole, in the DFT code (288 atoms): 15 s on one H100.", "r²SCAN single point of a clean dipole, with a search for lower electronic states, in the DFT code (288 atoms): 193 s on 8 vCPUs (AMD EPYC).", "HSE06 single point of a clean dipole, with a search for lower electronic states, in the DFT code (288 atoms): 20 s on one H200.", "dielectric-dependent r²SCAN hybrid single point of a clean dipole, with a search for lower electronic states, in the DFT code (288 atoms): 34 s on one H100.", "a search for other forms of the cores, with the learned potential PET-MAD, 2 runs (288 atoms): 477 to 848 s each on 16 vCPUs (AMD EPYC, Intel Xeon).", "r²SCAN single point of the perfect supercell, with a search for lower electronic states, in the DFT code (288 atoms): 140 s on 8 vCPUs (AMD EPYC).", "HSE06 single point of the perfect supercell, with a search for lower electronic states, in the DFT code (288 atoms): 17 s on one H100.", "dielectric-dependent r²SCAN hybrid single point of the perfect supercell, with a search for lower electronic states, in the DFT code (288 atoms): 25 s on one H200."]}